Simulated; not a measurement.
{"subject": "Diffusion of F along the coincidence interface of Rh(111) with N-terminated WC-type TaN(0001)", "series": ["Solutes and the host's own atoms diffusing along the coincidence interface of Rh(111) with N-terminated WC-type TaN(0001), in which the moving element changes", "Diffusion of F along interfaces of Rh (fcc), in which the liner or cap changes"], "method": "Plane-wave PAW r²SCAN, at a cutoff of 570 eV, with no spin–orbit coupling, zero-point energy, tunnelling or entropy. The periodic cell has 187 sites and one defect, 10.7 Å from its images. Its size is fixed, as are the atoms at its second interface, 12.8 Å away through the Rh and 9.9 Å on the other side. The perfect crystal's cell has 108 sites, and meshes that are about as dense. A learned potential proposed the defect's forms and the hops between them, some of several atoms at once, from 4.5 Å into the Rh, where heights are negative, to 1.0 Å beyond the interface. The guest wasn't tried on the sites of the TaN or inside that, where it may lie lower. An optimiser of ours then relaxed on r²SCAN's forces the forms that might be lowest, and the forms and saddles of the lowest routes, aiming at 0.03 eV/Å, on 4 k-points and with a Gaussian smearing of 0.25 eV. Those runs had no spin. It passed by those of the host's hops that the potential, corrected by the case's DFT results, put about 0.3 eV or more under their route's top. Hops in which atoms pass from site to site in a ring round the cell were left out. Each relaxed hop was traced from end to end, in steps that move no atom by more than about 1 Å, so a short one may have no points but its ends and its top. No frequencies were calculated. Each energy is a single point on 25 k-points, with a search for lower electronic states, extrapolated from a smearing of 0.15 eV. There the program solves a few k-points and interpolates to the rest, and the search's trials take a coarser mesh. The other methods are such single points on r²SCAN's deciding structures, on 25 k-points, scaled to their own volume of Rh: PBEsol (510 eV, lengths × 0.9943) and RPBE (510 eV, lengths × 1.0142). Lengths, charges and moments are r²SCAN's. A route is a chain of hops that carries F on without end, at least partly along the named direction, and its migration barrier is its highest point over that defect's lowest form. A guest and its vacancy or extra atom travel together, within about half the cell's width, so routes on which they part are left out. Each activation energy counts from the lowest state in its own cell, so where the interface binds the mover it can have a higher one than the crystal and still carry more. An activation energy adds the cost of forming that defect from the lowest state of F in the same cell, with the host's atoms taken from or given to the perfect crystal.", "known_errors": "In random cases without a gap, a second search, twice as hard and on another potential, changed the easiest direction's value by 0.03 eV on average (2% of the mean value), and by over 0.1 eV in 4 of 32, and the other direction's by 0.02 eV on average (1% of the mean value), and by over 0.1 eV in 3 of 32. In tests, mostly of metals' grain boundaries, a new search in a cell of about twice the area changed the easiest direction's value by 0.15 eV on average (8% of the mean value), and by over 0.1 eV in 7 of 12, and the other direction's by 0.13 eV on average (6% of the mean value), and by over 0.1 eV in 3 of 11. One ordered boundary or interface at 0 K isn't a real one, which is more disordered and has many routes.", "lab_check": "This sort missed its lab check, of activation energies along wires' interfaces. Differences between liners or caps were off by 0.39 eV, or 128% of their measured size. Real liners and caps are often amorphous, and ours are crystals.", "clean_interface": {"method": "r²SCAN", "surface_cells_of_wire_and_partner": [16, 13], "angle_between_their_shortest_lattice_vectors_deg": 13.9, "wire_strain_percent": 0, "partner_principal_strains_percent": [1.5, 1.5], "wire_thickness_A": 12.8, "partner_thickness_A": 10.0, "wire_atoms_in_a_full_layer": 16, "wire_atoms_added_at_the_interface": 0, "wires_outer_layers": [{"atoms": 16, "spacing_from_the_partners_first_layer_A": 1.81}], "pairs_across_the_interface": {"Rh-N": {"shortest_A": 1.97, "within_2.56_A": {"pairs_per_nm2": 19.0, "mean_A": 2.11}}, "Rh-Ta": {"shortest_A": 2.96, "within_3.74_A": {"pairs_per_nm2": 33.0, "mean_A": 3.38}}}, "work_of_parting_one_layer_within_the_wire_J_m2": 4.37, "found_by": "learned potentials' searches over translations and the number of the wire's atoms, with the lowest forms relaxed in r²SCAN. The orientation and termination were chosen, and the interface was kept sharp."}, "doubts": ["Some of these results are doubtful; see the notes after them."], "in_the_perfect_crystal": [{"defect": "F on a site", "searched": {"PET-MAD": {"starts": 5, "forms": 1}, "r²SCAN": {"forms": 1}}, "forms": [{"form": "A", "F": {"neighbours_A": {"Rh": [2.3, 2.32, 2.32]}, "next_atom_beyond_those_A": 2.74, "Voronoi_volume_A3": 13.7, "from_the_nearest_Rh_site_A": 0.54, "Bader_charge_e": -0.68}, "over_the_lowest_form_eV": {"r²SCAN": 0.0}}], "lowest_form_over_the_lowest_state_of_F_here_eV": {"r²SCAN": 0.0, "PBEsol": 0.0, "RPBE": 0.0}}, {"defect": "F in place of Rh, with one Rh vacancy", "searched": {"PET-MAD": {"starts": 24, "forms": 8, "paths": 136}, "r²SCAN": {"forms": 1, "paths": 1}}, "forms": [{"form": "A", "F": {"neighbours_A": {"Rh": [2.29, 2.3, 2.31, 2.32]}, "next_atom_beyond_those_A": 3.01, "Voronoi_volume_A3": 16.3, "from_the_nearest_Rh_site_A": 1.34, "Bader_charge_e": -0.68}, "emptiest_Rh_site_before_it_was_emptied": {"neighbours_A": {"Rh": [2.69, 2.69, 2.69, 2.69, 2.69, 2.69, 2.69, 2.69, 2.69, 2.69, 2.69, 2.69]}, "next_atom_beyond_those_A": 3.8, "Voronoi_volume_A3": 13.7}, "nearest_atom_to_that_site_now_A": 1.34, "F_to_that_A": 1.34, "over_the_lowest_form_eV": {"r²SCAN": 0.0}}], "lowest_form_over_the_lowest_state_of_F_here_eV": {"r²SCAN": 0.72, "PBEsol": 0.96, "RPBE": 0.68}, "main_hops": [{"hop": 1, "between_forms": ["A", "A"], "atoms_that_move_A": [["Rh", 2.65], ["F", 1.34]], "F_at_the_top": {"neighbours_A": {"Rh": [2.11, 2.43, 2.5, 2.51, 2.57, 2.66, 2.73, 2.77, 2.79]}, "next_atom_beyond_those_A": 2.96, "Voronoi_volume_A3": 12.9, "Bader_charge_e": -0.69}, "top_over_its_two_ends_eV": {"r²SCAN": [1.91, 1.91]}, "top_over_the_lowest_form_eV": {"r²SCAN": 1.91}}], "lowest_route_in_any_direction": {"hops_in_a_repeat": 2, "repeat_A": 2.69, "highest_hop": 1, "migration_barrier_eV": {"r²SCAN": 1.91, "PBEsol": 2.0, "RPBE": 1.81}}}, {"defect": "F as an interstitial", "searched": {"PET-MAD": {"starts": 23, "forms": 2, "paths": 8}, "r²SCAN": {"forms": 2, "paths": 1}}, "forms": [{"form": "A", "F": {"neighbours_A": {"Rh": [1.99, 1.99, 1.99, 1.99]}, "next_atom_beyond_those_A": 3.15, "Voronoi_volume_A3": 11.0, "Bader_charge_e": -0.65}, "over_the_lowest_form_eV": {"r²SCAN": 0.0}}, {"form": "B", "F": {"neighbours_A": {"Rh": [2.13, 2.14, 2.14, 2.16, 2.16, 2.17]}, "next_atom_beyond_those_A": 3.24, "Voronoi_volume_A3": 9.9, "Bader_charge_e": -0.7}, "over_the_lowest_form_eV": {"r²SCAN": 1.04}}], "lowest_form_over_the_lowest_state_of_F_here_eV": {"r²SCAN": 1.42, "PBEsol": 1.62, "RPBE": 1.52}, "main_hops": [{"hop": 1, "between_forms": ["A", "B"], "atoms_that_move_A": [["F", 1.67]], "F_at_the_top": {"neighbours_A": {"Rh": [2.13, 2.14, 2.14, 2.16, 2.16, 2.17]}, "next_atom_beyond_those_A": 3.24, "Voronoi_volume_A3": 9.9, "Bader_charge_e": -0.7}, "top": "Its higher end, as no barrier was found between the two.", "top_over_its_two_ends_eV": {"r²SCAN": [1.04, 0.0]}, "top_over_the_lowest_form_eV": {"r²SCAN": 1.04}}], "lowest_route_in_any_direction": {"hops_in_a_repeat": 2, "repeat_A": 2.69, "highest_hop": 1, "migration_barrier_eV": {"r²SCAN": 1.04, "PBEsol": 0.84, "RPBE": 0.8}}}], "at_the_interface": [{"defect": "F on a site", "searched": {"PET-MAD": {"starts": 28, "forms": 13}, "r²SCAN": {"forms": 3}}, "forms": [{"form": "A", "F": {"height_A": -1.19, "neighbours_A": {"Rh": [2.24, 2.26]}, "next_atom_beyond_those_A": 2.5, "Voronoi_volume_A3": 13.2, "from_the_nearest_Rh_site_A": 0.6, "Bader_charge_e": -0.68}, "over_the_lowest_form_eV": {"r²SCAN": 0.0}}], "lowest_form_over_the_lowest_state_of_F_here_eV": {"r²SCAN": 0.1, "PBEsol": 0.0, "RPBE": 0.22}}, {"defect": "F in place of Rh, with one Rh vacancy", "searched": {"PET-MAD": {"starts": 292, "forms": 235, "paths": 222}, "r²SCAN": {"forms": 16, "paths": 10, "further_tops_looked_at": 11}}, "forms": [{"form": "A", "F": {"height_A": -1.24, "neighbours_A": {"Rh": [2.05, 2.08]}, "next_atom_beyond_those_A": 2.4, "Voronoi_volume_A3": 15.6, "from_the_nearest_Rh_site_A": 1.29, "Bader_charge_e": -0.65}, "emptiest_Rh_site_before_it_was_emptied": {"height_A": -0.95, "neighbours_A": {"N": [2.15]}, "next_atom_beyond_those_A": 2.58, "Voronoi_volume_A3": 13.0}, "nearest_atom_to_that_site_now_A": 1.48, "F_to_that_A": 1.48, "over_the_lowest_form_eV": {"r²SCAN": 0.0}}, {"form": "B", "F": {"height_A": -1.15, "neighbours_A": {"Rh": [2.09, 2.16, 2.18], "N": [2.42]}, "next_atom_beyond_those_A": 2.82, "Voronoi_volume_A3": 14.9, "from_the_nearest_Rh_site_A": 1.13, "Bader_charge_e": -0.65}, "emptiest_Rh_site_before_it_was_emptied": {"height_A": -0.87, "neighbours_A": {"N": [2.12]}, "next_atom_beyond_those_A": 2.63, "Voronoi_volume_A3": 13.0}, "nearest_atom_to_that_site_now_A": 1.67, "F_to_that_A": 1.67, "over_the_lowest_form_eV": {"r²SCAN": 0.49}}], "lowest_form_over_the_lowest_state_of_F_here_eV": {"r²SCAN": 0.0, "PBEsol": 0.13, "RPBE": 0.0}, "main_hops": [{"hop": 1, "between_forms": ["B", "B"], "atoms_that_move_A": [["Rh", 2.81], ["F", 1.02]], "F_at_the_top": {"height_A": -1.13, "neighbours_A": {"Rh": [2.16, 2.16, 2.27, 2.66], "N": [2.44]}, "next_atom_beyond_those_A": 2.7, "Voronoi_volume_A3": 13.2, "Bader_charge_e": -0.67}, "top_over_its_two_ends_eV": {"r²SCAN": [1.49, 1.49]}, "top_over_the_lowest_form_eV": {"r²SCAN": 1.98}}], "lowest_route_along_[-101]": {"hops_in_a_repeat": 17, "repeat_A": {"[-101]": 5.37, "[1-21]": 9.31}, "highest_hop": 1, "migration_barrier_eV": {"r²SCAN": 1.98, "PBEsol": 2.39, "RPBE": 1.7}}, "lowest_route_along_[1-21]": {"hops_in_a_repeat": 17, "repeat_A": {"[-101]": 5.37, "[1-21]": 9.31}, "highest_hop": 1, "migration_barrier_eV": {"r²SCAN": 1.98, "PBEsol": 2.39, "RPBE": 1.7}}}, {"defect": "F as an interstitial", "searched": {"PET-MAD": {"starts": 168, "forms": 55, "paths": 357}, "r²SCAN": {"forms": 11, "paths": 10, "further_tops_looked_at": 20}}, "forms": [{"form": "A", "F": {"height_A": -1.37, "neighbours_A": {"Rh": [1.95, 2.14, 2.2, 2.32, 2.46]}, "next_atom_beyond_those_A": 2.67, "Voronoi_volume_A3": 11.2, "Bader_charge_e": -0.7}, "atoms_between_sites": ["F", "Rh"], "host_atoms_well_off_their_sites": 1, "over_the_lowest_form_eV": {"r²SCAN": 0.0}}, {"form": "B", "F": {"height_A": -1.39, "neighbours_A": {"Rh": [1.95, 2.14, 2.21, 2.36, 2.42]}, "next_atom_beyond_those_A": 2.67, "Voronoi_volume_A3": 11.2, "Bader_charge_e": -0.7}, "atoms_between_sites": ["F", "Rh"], "host_atoms_well_off_their_sites": 1, "over_the_lowest_form_eV": {"r²SCAN": 0.04}}, {"form": "C", "F": {"height_A": -1.37, "neighbours_A": {"Rh": [2.01, 2.04, 2.13, 2.21], "N": [2.48]}, "next_atom_beyond_those_A": 2.83, "Voronoi_volume_A3": 11.6, "Bader_charge_e": -0.7}, "atoms_between_sites": ["F", "Rh"], "host_atoms_well_off_their_sites": 1, "over_the_lowest_form_eV": {"r²SCAN": 0.09}}, {"form": "D", "F": {"height_A": -1.17, "neighbours_A": {"Rh": [1.96, 2.14, 2.28, 2.4, 2.49]}, "next_atom_beyond_those_A": 2.7, "Voronoi_volume_A3": 11.5, "Bader_charge_e": -0.69}, "atoms_between_sites": ["F", "Rh"], "host_atoms_well_off_their_sites": 1, "over_the_lowest_form_eV": {"r²SCAN": 0.17}}, {"form": "E", "F": {"height_A": -1.34, "neighbours_A": {"Rh": [1.99, 2.04, 2.07, 2.11]}, "next_atom_beyond_those_A": 2.72, "Voronoi_volume_A3": 11.4, "Bader_charge_e": -0.68}, "over_the_lowest_form_eV": {"r²SCAN": 0.5}}, {"form": "F", "F": {"height_A": -1.83, "neighbours_A": {"Rh": [1.95, 2.08, 2.09]}, "next_atom_beyond_those_A": 2.36, "Voronoi_volume_A3": 10.6, "Bader_charge_e": -0.71}, "over_the_lowest_form_eV": {"r²SCAN": 0.64}}, {"form": "G", "F": {"height_A": -1.46, "neighbours_A": {"Rh": [1.98, 2.0, 2.04, 2.07]}, "next_atom_beyond_those_A": 2.51, "Voronoi_volume_A3": 10.9, "Bader_charge_e": -0.67}, "over_the_lowest_form_eV": {"r²SCAN": 0.65}}, {"form": "H", "F": {"height_A": -1.61, "neighbours_A": {"Rh": [2.02, 2.12, 2.2, 2.2, 2.3, 2.48], "N": [2.59]}, "next_atom_beyond_those_A": 3.03, "Voronoi_volume_A3": 10.5, "Bader_charge_e": -0.71}, "over_the_lowest_form_eV": {"r²SCAN": 0.77}}], "lowest_form_over_the_lowest_state_of_F_here_eV": {"r²SCAN": 2.3, "PBEsol": 2.21, "RPBE": 2.42}, "main_hops": [{"hop": 1, "between_forms": ["H", "E"], "atoms_that_move_A": [["F", 1.63]], "F_at_the_top": {"height_A": -1.55, "neighbours_A": {"Rh": [1.94, 2.08, 2.11]}, "next_atom_beyond_those_A": 2.43, "Voronoi_volume_A3": 10.8, "Bader_charge_e": -0.7}, "top_over_its_two_ends_eV": {"r²SCAN": [0.01, 0.28]}, "top_over_the_lowest_form_eV": {"r²SCAN": 0.78}}, {"hop": 2, "between_forms": ["H", "E"], "atoms_that_move_A": [["F", 1.34]], "F_at_the_top": {"height_A": -1.55, "neighbours_A": {"Rh": [1.94, 2.09, 2.12]}, "next_atom_beyond_those_A": 2.41, "Voronoi_volume_A3": 10.7, "Bader_charge_e": -0.7}, "top_over_its_two_ends_eV": {"r²SCAN": [0.01, 0.28]}, "top_over_the_lowest_form_eV": {"r²SCAN": 0.78}}, {"hop": 3, "between_forms": ["F", "D"], "atoms_that_move_A": [["F", 1.59], ["Rh", 0.98]], "F_at_the_top": {"height_A": -2.2, "neighbours_A": {"Rh": [2.03, 2.04, 2.05, 2.09]}, "next_atom_beyond_those_A": 2.92, "Voronoi_volume_A3": 11.3, "Bader_charge_e": -0.66}, "top_over_its_two_ends_eV": {"r²SCAN": [0.19, 0.67]}, "top_over_the_lowest_form_eV": {"r²SCAN": 0.84}}, {"hop": 4, "between_forms": ["G", "D"], "atoms_that_move_A": [["F", 1.35], ["Rh", 1.03]], "F_at_the_top": {"height_A": -1.43, "neighbours_A": {"Rh": [2.06, 2.11, 2.16, 2.23]}, "next_atom_beyond_those_A": 2.51, "Voronoi_volume_A3": 11.1, "Bader_charge_e": -0.71}, "top_over_its_two_ends_eV": {"r²SCAN": [0.25, 0.73]}, "top_over_the_lowest_form_eV": {"r²SCAN": 0.89}}], "lowest_route_along_[-101]": {"hops_in_a_repeat": 13, "repeat_A": {"[-101]": 5.37, "[1-21]": 9.31}, "highest_hop": 4, "migration_barrier_eV": {"r²SCAN": 0.89, "PBEsol": 0.94, "RPBE": 0.77}}, "lowest_route_along_[1-21]": {"hops_in_a_repeat": 13, "repeat_A": {"[-101]": 5.37, "[1-21]": 9.31}, "highest_hop": 4, "migration_barrier_eV": {"r²SCAN": 0.89, "PBEsol": 0.94, "RPBE": 0.77}}}], "result": {"in the perfect crystal": {"carried_in_r²SCAN_by": "F as an interstitial", "activation_energy_eV": {"r²SCAN": 2.46, "PBEsol": 2.47, "RPBE": 2.32}}, "along [-101]": {"carried_in_r²SCAN_by": "F in place of Rh, with one Rh vacancy", "activation_energy_eV": {"r²SCAN": 1.98, "PBEsol": 2.52, "RPBE": 1.7}}, "along [1-21]": {"carried_in_r²SCAN_by": "F in place of Rh, with one Rh vacancy", "activation_energy_eV": {"r²SCAN": 1.98, "PBEsol": 2.52, "RPBE": 1.7}}, "segregation_energy_eV_negative_if_bound": {"r²SCAN": -1.9, "PBEsol": -1.82, "RPBE": -2.02}, "easiest_top_over_the_lowest_state_in_the_perfect_crystal_eV": {"r²SCAN": 0.08, "PBEsol": 0.7, "RPBE": -0.32}, "easiest_direction_less_the_perfect_crystal_eV": {"r²SCAN": -0.48, "PBEsol": 0.05, "RPBE": -0.62}, "agreement": "In r²SCAN and RPBE the activation energy is lower along the interface. In PBEsol the difference is within 0.05 eV of zero. They span 0.67 eV, or 108% of the largest.", "with_the_segregation_energy_counted": {"about": "That difference plus the segregation energy is the change in the activation energy of the flux of F, while it's dilute and in equilibrium with the perfect crystal. A strongly bound one soon fills its sites, and then gains less.", "easiest_direction_less_the_perfect_crystal_eV": {"r²SCAN": -2.38, "PBEsol": -1.76, "RPBE": -2.65}, "agreement": "The methods agree on the sign. In r²SCAN, PBEsol and RPBE that flux has a lower activation energy along the interface. They span 0.89 eV, or 34% of the largest."}, "log10_rates": {"about": "The common logarithm of (kT/h) exp(−E/kT), per second, with that activation energy as E. The prefactor is assumed, and entropies and correlation are left out, so it may be off by a few powers of ten.", "at_100_C": {"easiest direction": {"r²SCAN": -13.9, "PBEsol": -21.1, "RPBE": -10.1, "spread": 11.0}, "perfect crystal": {"r²SCAN": -20.3, "PBEsol": -20.5, "RPBE": -18.4, "spread": 2.1}}, "at_400_C": {"easiest direction": {"r²SCAN": -1.7, "PBEsol": -5.7, "RPBE": 0.4, "spread": 6.1}, "perfect crystal": {"r²SCAN": -5.3, "PBEsol": -5.3, "RPBE": -4.2, "spread": 1.1}}}}, "structures": {"of": "F in place of Rh, with one Rh vacancy, at the interface, relaxed in r²SCAN", "cell_A": [[10.7495, 0.0, 0.0], [-5.3747, 9.3093, 0.0], [-5.3747, 3.1031, 22.7178]], "interface_at_z_A": 11.36, "symbols": "Ta Ta Ta Ta Ta Ta Ta Ta Ta Ta Ta Ta Ta N N N N N N N N N N N N N Rh Rh Rh Rh Rh Rh Rh Rh Rh Rh Rh Rh Rh Rh Rh Rh N N N N N N N N N N N N N Ta Ta Ta Ta Ta Ta Ta Ta Ta Ta Ta Ta Ta N N N N N N N N N N N N N Ta Ta Ta Ta Ta Ta Ta Ta Ta Ta Ta Ta Ta N N N N N N N N N N N N N Rh Rh Rh Rh Rh Rh Rh Rh Rh Rh Rh Rh Rh Rh Rh Rh Rh Rh Rh Rh Rh Rh Rh Rh Rh Rh Rh Rh Rh Rh Rh Rh Rh Rh Rh Rh Rh Rh Rh Rh Rh Rh Rh Rh Rh Rh Rh Rh Rh Rh Rh Rh Rh Rh Rh Rh Rh Rh Rh Rh Rh Rh Rh Rh Rh Rh Rh Rh Rh Rh Rh Rh Rh Rh Rh Rh Rh Rh F", "lowest_form_A": [[-6.62, 8.13, 19.21], [-4.56, 5.95, 19.21], [-3.71, 8.82, 19.21], [-2.48, 3.8, 19.22], [-1.65, 6.66, 19.21], [-0.82, 9.54, 19.24], [-5.77, 10.99, 19.21], [0.41, 4.53, 19.25], [1.22, 7.4, 19.22], [-8.69, 10.27, 19.24], [-2.89, 11.7, 19.22], [3.28, 5.26, 19.21], [5.36, 3.09, 19.24], [-4.96, 7.64, 20.31], [-2.95, 5.47, 20.34], [-2.09, 8.3, 20.35], [-0.82, 3.29, 20.44], [-0.05, 6.22, 20.44], [0.83, 9.04, 20.45], [-4.1, 10.46, 20.34], [2.1, 4.08, 20.44], [2.9, 6.97, 20.34], [-6.98, 9.79, 20.35], [-1.27, 11.22, 20.45], [-5.83, 4.81, 20.35], [-9.08, 11.95, 20.45], [-10.26, 12.28, 22.18], [-6.22, 5.25, 22.24], [-7.64, 7.53, 22.23], [-9.04, 9.9, 22.18], [-7.67, 12.32, 22.11], [-3.53, 5.37, 22.23], [-4.96, 7.64, 22.28], [-6.4, 9.91, 22.24], [-5.09, 12.29, 22.23], [-0.87, 5.41, 22.23], [-2.27, 7.74, 22.24], [-3.72, 10.01, 22.23], [-2.29, 12.26, 22.11], [1.81, 5.2, 22.23], [0.44, 7.64, 22.11], [-0.96, 10.03, 22.18], [-4.95, 7.64, 12.34], [-2.89, 5.51, 12.27], [-2.08, 8.33, 12.31], [-0.78, 3.33, 12.2], [0.02, 6.31, 12.33], [0.82, 9.04, 12.2], [-4.09, 10.46, 12.32], [2.12, 4.03, 12.22], [2.94, 6.95, 12.3], [-6.96, 9.78, 12.3], [4.15, 1.9, 12.23], [4.97, 4.81, 12.28], [7.06, 2.63, 12.18], [-6.6, 8.13, 13.45], [-4.53, 5.95, 13.44], [-3.69, 8.83, 13.46], [-2.45, 3.81, 13.4], [-1.63, 6.67, 13.44], [-0.8, 9.55, 13.43], [-5.76, 11.01, 13.43], [0.44, 4.55, 13.37], [1.28, 7.41, 13.46], [2.08, 10.27, 13.4], [2.51, 2.4, 13.43], [3.31, 5.24, 13.41], [5.4, 3.1, 13.42], [-4.95, 7.64, 14.94], [-2.88, 5.47, 14.92], [-2.05, 8.36, 14.93], [-0.81, 3.35, 14.9], [0.01, 6.2, 14.94], [0.84, 9.08, 14.91], [-4.11, 10.51, 14.93], [2.08, 4.06, 14.91], [2.9, 6.92, 14.93], [-7.02, 9.8, 14.92], [-1.22, 11.22, 14.91], [4.98, 4.76, 14.92], [-3.7, 2.62, 14.9], [-6.61, 8.12, 16.33], [-4.54, 5.96, 16.32], [-3.71, 8.83, 16.33], [-2.47, 3.81, 16.32], [-1.64, 6.68, 16.33], [-0.82, 9.55, 16.33], [-5.77, 10.99, 16.32], [0.42, 4.54, 16.32], [1.25, 7.4, 16.34], [2.08, 10.27, 16.33], [2.49, 2.39, 16.33], [3.31, 5.25, 16.32], [5.39, 3.1, 16.33], [-4.96, 7.64, 17.72], [-2.89, 5.47, 17.72], [-2.05, 8.35, 17.73], [-0.81, 3.34, 17.74], [-0.0, 6.19, 17.74], [0.83, 9.07, 17.75], [-4.11, 10.51, 17.72], [2.07, 4.07, 17.74], [2.89, 6.93, 17.72], [-7.02, 9.8, 17.73], [-1.23, 11.22, 17.75], [4.96, 4.77, 17.73], [-3.71, 2.62, 17.75], [-3.63, 8.4, 1.66], [0.43, 1.42, 1.7], [-0.94, 3.74, 1.7], [-2.31, 6.06, 1.69], [-0.98, 8.4, 1.69], [3.1, 1.44, 1.68], [1.74, 3.77, 1.7], [0.38, 6.08, 1.7], [1.71, 8.42, 1.68], [5.77, 1.43, 1.69], [4.43, 3.78, 1.69], [3.06, 6.11, 1.69], [4.42, 8.42, 1.66], [8.48, 1.41, 1.69], [7.11, 3.73, 1.67], [5.75, 6.08, 1.66], [-2.31, 7.64, 3.87], [1.73, 0.65, 3.89], [0.38, 2.97, 3.88], [-0.98, 5.31, 3.88], [0.38, 7.64, 3.88], [4.42, 0.66, 3.87], [3.08, 2.98, 3.88], [1.73, 5.31, 3.88], [3.07, 7.63, 3.87], [7.09, 0.65, 3.87], [5.76, 2.97, 3.87], [4.42, 5.3, 3.87], [-4.99, 7.62, 3.88], [-0.97, 0.64, 3.88], [-2.32, 2.97, 3.88], [-3.66, 5.3, 3.87], [-0.97, 6.85, 6.07], [-2.31, 9.17, 6.08], [1.72, 2.19, 6.06], [0.36, 4.51, 6.04], [1.7, 6.86, 6.07], [0.37, 9.18, 6.11], [4.4, 2.2, 6.1], [3.05, 4.53, 6.08], [4.39, 6.85, 6.06], [3.05, 9.18, 6.07], [7.08, 2.2, 6.09], [5.74, 4.52, 6.08], [-3.66, 6.85, 6.06], [-5.0, 9.17, 6.06], [-0.98, 2.18, 6.05], [-2.32, 4.52, 6.08], [0.36, 6.02, 8.15], [-0.95, 8.41, 8.31], [3.03, 1.44, 8.29], [1.68, 3.72, 8.27], [3.05, 6.04, 8.27], [1.71, 8.36, 8.31], [5.72, 1.42, 8.28], [4.36, 3.73, 8.3], [5.74, 6.08, 8.26], [4.39, 8.39, 8.24], [8.38, 1.42, 8.28], [7.06, 3.78, 8.28], [-2.3, 6.1, 8.28], [-3.66, 8.41, 8.26], [0.32, 1.41, 8.24], [-1.03, 3.73, 8.23], [0.49, 7.44, 10.75], [-1.06, 10.1, 10.52], [2.84, 3.1, 10.56], [4.43, 5.27, 10.44], [3.09, 7.55, 10.41], [1.63, 9.88, 10.48], [5.75, 3.0, 10.48], [-3.59, 5.39, 10.42], [-5.0, 7.64, 10.38], [-6.44, 9.94, 10.41], [-2.4, 3.04, 10.5], [-2.28, 7.73, 10.44], [-3.77, 10.01, 10.42], [0.18, 2.98, 10.41], [0.38, 5.46, 10.12]], "top_of_the_easiest_route_A": [[-6.62, 8.13, 19.21], [-4.56, 5.95, 19.21], [-3.71, 8.82, 19.21], [-2.48, 3.8, 19.22], [-1.65, 6.66, 19.21], [-0.82, 9.54, 19.24], [-5.77, 10.99, 19.21], [0.41, 4.53, 19.25], [1.22, 7.4, 19.22], [-8.69, 10.27, 19.24], [-2.89, 11.7, 19.22], [3.28, 5.26, 19.21], [5.36, 3.09, 19.24], [-4.96, 7.64, 20.31], [-2.95, 5.47, 20.34], [-2.09, 8.3, 20.35], [-0.82, 3.29, 20.44], [-0.05, 6.22, 20.44], [0.83, 9.04, 20.45], [-4.1, 10.46, 20.34], [2.1, 4.08, 20.44], [2.9, 6.97, 20.34], [-6.98, 9.79, 20.35], [-1.27, 11.22, 20.45], [-5.83, 4.81, 20.35], [-9.08, 11.95, 20.45], [-10.26, 12.28, 22.18], [-6.22, 5.25, 22.24], [-7.64, 7.53, 22.23], [-9.04, 9.9, 22.18], [-7.67, 12.32, 22.11], [-3.53, 5.37, 22.23], [-4.96, 7.64, 22.28], [-6.4, 9.91, 22.24], [-5.09, 12.29, 22.23], [-0.87, 5.41, 22.23], [-2.27, 7.74, 22.24], [-3.72, 10.01, 22.23], [-2.29, 12.26, 22.11], [1.81, 5.2, 22.23], [0.44, 7.64, 22.11], [-0.96, 10.03, 22.18], [-4.95, 7.67, 12.33], [-2.88, 5.52, 12.3], [-2.04, 8.39, 12.27], [-0.74, 3.36, 12.32], [0.03, 6.26, 12.32], [0.87, 9.14, 12.3], [-4.1, 10.53, 12.29], [2.12, 4.13, 12.28], [2.92, 6.99, 12.32], [-6.98, 9.84, 12.31], [4.13, 1.98, 12.23], [5.0, 4.79, 12.26], [7.16, 2.66, 12.3], [-6.59, 8.16, 13.44], [-4.53, 5.98, 13.43], [-3.68, 8.86, 13.42], [-2.42, 3.86, 13.45], [-1.63, 6.72, 13.45], [-0.8, 9.6, 13.41], [-5.73, 11.01, 13.45], [0.46, 4.58, 13.46], [1.26, 7.46, 13.46], [2.1, 10.31, 13.45], [2.53, 2.43, 13.43], [3.34, 5.29, 13.44], [5.42, 3.12, 13.41], [-4.94, 7.66, 14.93], [-2.87, 5.51, 14.94], [-2.05, 8.38, 14.92], [-0.79, 3.37, 14.94], [0.01, 6.23, 14.94], [0.84, 9.1, 14.94], [-4.1, 10.53, 14.93], [2.1, 4.09, 14.93], [2.91, 6.96, 14.94], [-7.0, 9.82, 14.94], [-1.22, 11.25, 14.92], [4.99, 4.79, 14.92], [-3.7, 2.65, 14.94], [-6.6, 8.14, 16.33], [-4.53, 5.98, 16.32], [-3.7, 8.85, 16.32], [-2.46, 3.83, 16.34], [-1.64, 6.7, 16.33], [-0.81, 9.57, 16.33], [-5.76, 11.0, 16.33], [0.43, 4.55, 16.35], [1.25, 7.42, 16.34], [2.08, 10.28, 16.34], [2.5, 2.41, 16.33], [3.32, 5.27, 16.33], [5.39, 3.12, 16.33], [-4.95, 7.65, 17.71], [-2.89, 5.48, 17.72], [-2.05, 8.36, 17.73], [-0.81, 3.35, 17.75], [0.0, 6.21, 17.75], [0.83, 9.08, 17.76], [-4.11, 10.52, 17.72], [2.08, 4.08, 17.74], [2.89, 6.94, 17.73], [-7.02, 9.8, 17.73], [-1.23, 11.23, 17.75], [4.96, 4.78, 17.73], [-3.71, 2.63, 17.76], [-3.63, 8.37, 1.66], [0.42, 1.39, 1.69], [-0.94, 3.71, 1.7], [-2.32, 6.03, 1.68], [-0.98, 8.37, 1.68], [3.09, 1.42, 1.67], [1.73, 3.75, 1.7], [0.37, 6.05, 1.7], [1.7, 8.39, 1.67], [5.76, 1.4, 1.68], [4.41, 3.76, 1.68], [3.05, 6.08, 1.68], [4.41, 8.4, 1.65], [8.47, 1.38, 1.68], [7.11, 3.71, 1.66], [5.74, 6.04, 1.65], [-2.32, 7.6, 3.86], [1.71, 0.59, 3.86], [0.37, 2.91, 3.88], [-0.98, 5.27, 3.88], [0.37, 7.6, 3.87], [4.4, 0.61, 3.85], [3.05, 2.92, 3.86], [1.71, 5.26, 3.89], [3.05, 7.59, 3.86], [7.08, 0.61, 3.85], [5.74, 2.94, 3.84], [4.39, 5.26, 3.85], [-5.01, 7.59, 3.85], [-0.98, 0.59, 3.85], [-2.32, 2.93, 3.85], [-3.67, 5.27, 3.85], [-0.99, 6.8, 6.06], [-2.33, 9.12, 6.07], [1.69, 2.12, 6.06], [0.35, 4.45, 6.04], [1.68, 6.8, 6.07], [0.35, 9.15, 6.07], [4.37, 2.15, 6.04], [3.02, 4.46, 6.06], [4.36, 6.8, 6.04], [3.03, 9.12, 6.05], [7.07, 2.16, 6.02], [5.71, 4.47, 6.04], [-3.69, 6.8, 6.05], [-5.03, 9.11, 6.04], [-1.0, 2.13, 6.04], [-2.34, 4.48, 6.02], [0.36, 5.92, 8.23], [-0.95, 8.35, 8.27], [3.04, 1.32, 8.28], [1.66, 3.58, 8.26], [3.01, 5.94, 8.25], [1.68, 8.31, 8.28], [5.72, 1.4, 8.15], [4.34, 3.66, 8.24], [5.7, 6.02, 8.24], [4.33, 8.32, 8.23], [8.35, 1.37, 8.22], [7.04, 3.76, 8.19], [-2.35, 6.06, 8.22], [-3.68, 8.36, 8.25], [0.28, 1.32, 8.25], [-1.04, 3.65, 8.19], [1.76, 4.82, 10.48], [0.42, 7.04, 10.57], [3.3, 2.61, 10.52], [4.44, 5.13, 10.4], [3.01, 7.41, 10.4], [0.53, 9.43, 10.38], [-3.67, 5.4, 10.48], [-5.06, 7.59, 10.37], [-6.63, 9.8, 10.36], [-2.76, 2.85, 10.46], [-1.13, 5.12, 10.27], [-2.23, 7.73, 10.43], [-3.82, 9.97, 10.42], [-0.1, 2.79, 10.52], [0.54, 11.58, 10.23]]}, "notes_on_the_results": {"doubts": ["For F as an interstitial, at the interface: its lowest form also has Rh of the clean cell over 0.7 Å from any site, as when the guest pushes an atom aside or takes its place, or the other material flexes.", "For F as an interstitial, at the interface: it probably lies lower just beyond the searched zone, so it may not stay at the interface."]}, "run_times": ["search for forms and paths on the learned potential PET-MAD, 31 runs (107 to 188 atoms): 2 to 2,354 s each on 8 vCPUs (AMD EPYC, Intel Xeon).", "search for forms and paths on the learned potential PET-MAD, 2 runs (186 to 188 atoms): 2,575 to 3,950 s each on 16 vCPUs (Intel Xeon).", "force constants on the learned potential PET-MAD, from which DFT's optimiser starts, 22 runs (186 to 188 atoms): 53 to 364 s each on 8 vCPUs (AMD EPYC, Intel Xeon).", "r²SCAN relaxations of forms, paths and saddles in the DFT code, 32 runs (186 to 188 atoms): 15 to 251 s each on one H100.", "r²SCAN single point, with a search for lower electronic states, in the DFT code, 23 runs (107 to 188 atoms): 44 to 214 s each on one H100.", "PBEsol stresses of the perfect crystal, for its lattice, in the DFT code (1 atoms): 6 s on 16 vCPUs (AMD EPYC).", "PBEsol single point, with a search for lower electronic states, in the DFT code, 14 runs (107 to 188 atoms): 22 to 94 s each on one H100.", "RPBE stresses of the perfect crystal, for its lattice, in the DFT code (1 atoms): 5 s on 16 vCPUs (AMD EPYC).", "RPBE single point, with a search for lower electronic states, in the DFT code, 14 runs (107 to 188 atoms): 24 to 107 s each on one H100.", "r²SCAN relaxations of forms, paths and saddles in the DFT code, 6 runs (107 to 109 atoms): 191 to 1,202 s each on 8 vCPUs (AMD EPYC, Intel Xeon).", "r²SCAN single point, with a search for lower electronic states, in the DFT code (108 atoms): 765 s on 16 vCPUs (Intel Xeon)."]}